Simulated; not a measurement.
{"material": "amorphous Si₈₂Y₁₈ oxynitride with 15% N", "family": "silicate, aluminate and oxynitride glasses", "design": {"Al": 0, "Mg": 0, "Sr": 0, "La": 0, "Y": 18, "Sc": 0, "Ta": 0, "Ti": 0, "nitrogen": 15}, "nominal_atomic_percent": {"Si": 29.53, "Y": 6.48, "O": 54.39, "N": 9.6}, "method": "One small cell of this glass, which a learned potential quenched from the melt. r²SCAN in the DFT code relaxed the atoms without spin, in a cell whose volume the potential had set, and HSE06 was run on the result. A gap lies between a cell's highest filled and lowest empty levels at Γ, so tail and defect states count. The formation energy is from the elements' crystals and O₂ and N₂ molecules, with no correction. The quench is many orders of magnitude faster than any real melt's, and the glass has no hydrogen or pores, so a deposited film may be denser or lighter. This composition may crystallise, unmix or lose nitrogen when it is really melted.", "check_against_measurements": "None of these values has been checked against measurements.", "atoms_in_the_cell": {"N": 8, "O": 43, "Si": 23, "Y": 6}, "shows_crystalline_order": false, "formation_energy_ev_per_atom": -2.733, "r2scan_gap_ev": 3.955, "hse06_gap_ev": 4.9, "relaxation": {"converged": true, "steps": 9, "energy_change_ev": -0.151, "largest_force_left_ev_per_angstrom": 0.027}, "structure_from_the_learned_potential": {"cubic_cell_side_angstrom": 10.336, "positions_angstrom": {"N": [[2.974, 8.175, 3.84], [8.234, 6.004, 8.54], [7.084, 8.421, 5.036], [8.824, 0.545, 1.713], [4.753, 9.739, 4.375], [4.265, 6.986, 1.405], [9.762, 1.144, 9.49], [0.513, 7.016, 9.677]], "O": [[7.358, 3.297, 4.685], [6.737, 9.228, 2.53], [7.782, 9.02, 0.189], [3.604, 2.067, 1.195], [7.024, 0.782, 4.307], [2.828, 5.591, 3.232], [6.151, 1.953, 0.319], [8.307, 1.842, 6.721], [5.187, 6.556, 3.993], [5.513, 1.052, 7.968], [7.619, 6.211, 3.406], [8.455, 6.167, 0.74], [3.426, 4.366, 5.478], [0.937, 9.476, 8.412], [7.489, 8.931, 7.767], [4.009, 3.256, 7.678], [0.718, 9.6, 0.679], [2.649, 5.242, 0.135], [9.867, 1.746, 4.542], [4.281, 7.509, 6.364], [2.165, 1.432, 8.63], [9.975, 5.417, 2.707], [2.183, 3.183, 3.136], [9.247, 9.83, 5.948], [6.832, 5.986, 6.049], [0.877, 1.819, 1.508], [2.159, 5.309, 7.94], [4.961, 6.038, 9.306], [9.07, 7.257, 6.31], [4.961, 4.298, 1.035], [5.115, 8.974, 9.735], [2.508, 0.621, 3.209], [6.499, 3.545, 7.236], [5.152, 2.164, 5.527], [3.94, 9.617, 1.649], [0.118, 4.65, 9.62], [5.527, 2.546, 2.893], [2.974, 9.712, 6.366], [0.993, 4.185, 5.006], [2.743, 8.456, 9.889], [8.92, 4.469, 6.43], [9.1, 8.092, 2.348], [0.452, 1.393, 6.912]], "Si": [[3.745, 8.692, 5.406], [8.196, 8.666, 6.333], [1.488, 5.574, 9.395], [6.396, 9.639, 4.064], [8.33, 5.934, 6.89], [8.189, 9.347, 1.751], [2.414, 4.415, 4.243], [10.163, 0.701, 0.758], [9.412, 5.955, 9.726], [5.138, 2.689, 1.299], [7.804, 3.311, 6.264], [8.846, 6.479, 2.349], [3.818, 6.855, 3.122], [6.68, 6.811, 4.588], [9.524, 1.06, 5.907], [1.094, 8.599, 9.795], [4.078, 8.464, 0.55], [5.266, 2.42, 7.149], [6.206, 2.179, 4.289], [4.234, 5.572, 0.368], [2.373, 1.874, 2.194], [3.508, 9.686, 3.207], [0.678, 0.791, 8.449]], "Y": [[10.108, 3.346, 3.247], [1.91, 3.321, 6.993], [3.651, 10.15, 8.29], [4.45, 5.498, 7.124], [6.798, 7.517, 9.374], [7.407, 0.665, 9.476]]}}, "structure_relaxed_by_dft": {"cubic_cell_side_angstrom": 10.336, "positions_angstrom": {"N": [[2.967, 8.195, 3.884], [8.249, 6.027, 8.491], [7.096, 8.425, 4.993], [8.797, 0.563, 1.639], [4.786, 9.745, 4.351], [4.22, 6.987, 1.424], [9.79, 1.157, 9.493], [0.506, 7.002, 9.675]], "O": [[7.27, 3.316, 4.703], [6.744, 9.256, 2.486], [7.82, 9.001, 0.164], [3.613, 2.046, 1.159], [7.051, 0.797, 4.279], [2.832, 5.598, 3.267], [6.206, 2.03, 0.423], [8.286, 1.865, 6.708], [5.182, 6.576, 3.985], [5.552, 1.068, 8.068], [7.616, 6.213, 3.368], [8.419, 6.204, 0.687], [3.448, 4.305, 5.484], [0.956, 9.488, 8.408], [7.458, 8.867, 7.733], [4.025, 3.244, 7.721], [0.709, 9.586, 0.668], [2.625, 5.218, 0.155], [9.8, 1.75, 4.517], [4.307, 7.498, 6.374], [2.163, 1.458, 8.611], [9.929, 5.363, 2.601], [2.22, 3.196, 3.101], [9.213, 9.849, 5.962], [6.83, 6.002, 6.024], [0.901, 1.8, 1.511], [2.14, 5.266, 7.955], [4.933, 6.015, 9.332], [9.086, 7.258, 6.247], [4.94, 4.315, 1.1], [5.108, 8.961, 9.775], [2.545, 0.65, 3.241], [6.495, 3.558, 7.265], [5.166, 2.07, 5.61], [3.888, 9.616, 1.641], [0.091, 4.641, 9.621], [5.417, 2.52, 2.963], [3.085, 9.77, 6.395], [1.009, 4.163, 4.973], [2.735, 8.452, 9.872], [8.898, 4.481, 6.383], [9.108, 8.086, 2.321], [0.441, 1.389, 6.89]], "Si": [[3.799, 8.706, 5.429], [8.191, 8.651, 6.307], [1.469, 5.554, 9.411], [6.424, 9.654, 4.028], [8.342, 5.954, 6.845], [8.206, 9.343, 1.729], [2.436, 4.396, 4.243], [10.186, 0.688, 0.751], [9.396, 5.957, 9.697], [5.121, 2.706, 1.35], [7.772, 3.332, 6.257], [8.838, 6.478, 2.305], [3.8, 6.876, 3.146], [6.685, 6.817, 4.547], [9.495, 1.08, 5.897], [1.087, 8.592, 9.779], [4.049, 8.452, 0.552], [5.291, 2.405, 7.21], [6.166, 2.15, 4.331], [4.202, 5.566, 0.395], [2.396, 1.864, 2.187], [3.513, 9.689, 3.21], [0.683, 0.794, 8.426]], "Y": [[10.163, 3.324, 3.211], [1.95, 3.282, 6.987], [3.679, 10.175, 8.347], [4.446, 5.496, 7.144], [6.798, 7.52, 9.368], [7.472, 0.719, 9.612]]}}, "run_times": ["a learned potential's quench at 7 K/ps in LAMMPS, 4 melts to a run, 4 runs (397 to 400 atoms): 3,456 to 3,578 s each on 4 vCPUs (AMD EPYC).", "a learned potential's quench of 6 small cells in LAMMPS (78 atoms): 257 s on 4 vCPUs (AMD EPYC).", "r²SCAN relaxation, 6 runs (78 to 83 atoms): 33 to 94 s each on 16 vCPUs (Intel Xeon).", "r²SCAN single point, 6 runs (78 to 83 atoms): 7 to 16 s each on 16 vCPUs (Intel Xeon).", "HSE06 single point, 6 runs (78 to 83 atoms): 22 to 38 s each on 16 vCPUs (Intel Xeon)."]}